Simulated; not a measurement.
{"series": "Diffusion of Co in place of Ti, with one Ti vacancy, along grain boundaries of TiN (rock salt)", "what_changes": "the boundary", "about": "These values are gathered from the members' own records, and the series may have further members that aren't given here. A pair of members is compared in the methods that have both. The methods disagree on it if two put it in opposite orders, each by more than any stated margin, and it's otherwise too close to tell if one is within that margin. Signs are counted likewise. A percentage is null where the mean size is within the margin. Agreement between methods doesn't show that they're right.", "quantities": [{"quantity": "migration barrier in the easiest direction, in eV", "methods_and_checks": ["r²SCAN forms and saddles in the DFT code, from a learned potential's search, with the other methods as single points on those structures, scaled to their own lattices. They're at 0 K, with one defect in a small periodic cell. Each migration barrier counts from the lowest state in its own cell, so a boundary that binds the mover can have a higher one than the crystal and still carry more. A migration barrier leaves out the cost of forming the defect. No antisites were sought. Too few measurements could be compared to pass or fail our migration barriers in conducting compounds. The mean error of r²SCAN was 1.56 eV for 3 loosely measured activation energies of guests in films of TiN (205% of their size, with all of ours too high). Such measurements disagree widely, and a film may have open gaps between its grains."], "members": [{"member": "Σ3 (111)[1-10] symmetric tilt boundary", "r²SCAN": 3.05, "PBEsol": 2.41, "RPBE": 2.21}, {"member": "Σ5 (210)[001] symmetric tilt boundary", "r²SCAN": 3.03, "PBEsol": 2.54, "RPBE": 2.35}, {"member": "Σ5 (310)[001] symmetric tilt boundary", "r²SCAN": 3.09, "PBEsol": 3.41, "RPBE": 2.76}, {"member": "Σ13 (510)[001] symmetric tilt boundary", "r²SCAN": 2.88, "PBEsol": 2.46, "RPBE": 2.77}, {"member": "Σ3 (112)[1-10] symmetric tilt boundary", "r²SCAN": 2.7, "PBEsol": 2.72, "RPBE": 2.23}], "agreement": {"margin": 0.05, "PBEsol against r²SCAN": {"on_each_member's_sign": {"agree": 5, "disagree": 0}, "on_each_pair's_order": {"agree": 4, "disagree": 3, "too_close_to_tell": 3}, "mean_difference": -0.242, "mean_absolute_difference_as_percent_of_the_mean_size": 12.8, "mean_absolute_difference_in_changes_between_members_as_percent_of_their_mean_size": 255.8}, "RPBE against r²SCAN": {"on_each_member's_sign": {"agree": 5, "disagree": 0}, "on_each_pair's_order": {"agree": 4, "disagree": 2, "too_close_to_tell": 4}, "mean_difference": -0.486, "mean_absolute_difference_as_percent_of_the_mean_size": 16.5, "mean_absolute_difference_in_changes_between_members_as_percent_of_their_mean_size": 190.5}}}, {"quantity": "segregation energy of the lowest state, in eV (negative where it's bound)", "methods_and_checks": ["r²SCAN forms and saddles in the DFT code, from a learned potential's search, with the other methods as single points on those structures, scaled to their own lattices. They're at 0 K, with one defect in a small periodic cell. Each migration barrier counts from the lowest state in its own cell, so a boundary that binds the mover can have a higher one than the crystal and still carry more. A migration barrier leaves out the cost of forming the defect. No antisites were sought. Too few measurements could be compared to pass or fail our migration barriers in conducting compounds. The mean error of r²SCAN was 1.56 eV for 3 loosely measured activation energies of guests in films of TiN (205% of their size, with all of ours too high). Such measurements disagree widely, and a film may have open gaps between its grains."], "members": [{"member": "Σ3 (111)[1-10] symmetric tilt boundary", "r²SCAN": 0.23, "PBEsol": 0.13, "RPBE": 0.17}, {"member": "Σ5 (210)[001] symmetric tilt boundary", "r²SCAN": -0.89, "PBEsol": -1.17, "RPBE": -1.02}, {"member": "Σ5 (310)[001] symmetric tilt boundary", "r²SCAN": -0.98, "PBEsol": -1.7, "RPBE": -1.37}, {"member": "Σ13 (510)[001] symmetric tilt boundary", "r²SCAN": -1.02, "PBEsol": -1.05, "RPBE": -1.04}, {"member": "Σ3 (112)[1-10] symmetric tilt boundary", "r²SCAN": -1.46, "PBEsol": -1.95, "RPBE": -1.52}], "agreement": {"margin": 0.05, "PBEsol against r²SCAN": {"on_each_member's_sign": {"agree": 5, "disagree": 0}, "on_each_pair's_order": {"agree": 8, "disagree": 1, "too_close_to_tell": 1}, "mean_difference": -0.324, "mean_absolute_difference_as_percent_of_the_mean_size": 35.4, "mean_absolute_difference_in_changes_between_members_as_percent_of_their_mean_size": 50.4}, "RPBE against r²SCAN": {"on_each_member's_sign": {"agree": 5, "disagree": 0}, "on_each_pair's_order": {"agree": 8, "disagree": 0, "too_close_to_tell": 2}, "mean_difference": -0.132, "mean_absolute_difference_as_percent_of_the_mean_size": 14.4, "mean_absolute_difference_in_changes_between_members_as_percent_of_their_mean_size": 23.1}}}, {"quantity": "migration barrier in the easiest direction less the perfect crystal's, in eV", "methods_and_checks": ["r²SCAN forms and saddles in the DFT code, from a learned potential's search, with the other methods as single points on those structures, scaled to their own lattices. They're at 0 K, with one defect in a small periodic cell. Each migration barrier counts from the lowest state in its own cell, so a boundary that binds the mover can have a higher one than the crystal and still carry more. A migration barrier leaves out the cost of forming the defect. No antisites were sought. Too few measurements could be compared to pass or fail our migration barriers in conducting compounds. The mean error of r²SCAN was 1.56 eV for 3 loosely measured activation energies of guests in films of TiN (205% of their size, with all of ours too high). Such measurements disagree widely, and a film may have open gaps between its grains."], "members": [{"member": "Σ3 (111)[1-10] symmetric tilt boundary", "r²SCAN": -0.11, "PBEsol": -0.71, "RPBE": -0.55}, {"member": "Σ5 (210)[001] symmetric tilt boundary", "r²SCAN": -0.14, "PBEsol": -0.59, "RPBE": -0.42}, {"member": "Σ5 (310)[001] symmetric tilt boundary", "r²SCAN": -0.07, "PBEsol": 0.28, "RPBE": -0.01}, {"member": "Σ13 (510)[001] symmetric tilt boundary", "r²SCAN": -0.28, "PBEsol": -0.66, "RPBE": 0.0}, {"member": "Σ3 (112)[1-10] symmetric tilt boundary", "r²SCAN": -0.46, "PBEsol": -0.4, "RPBE": -0.54}], "agreement": {"margin": 0.05, "PBEsol against r²SCAN": {"on_each_member's_sign": {"agree": 4, "disagree": 1}, "on_each_pair's_order": {"agree": 4, "disagree": 3, "too_close_to_tell": 3}, "mean_difference": -0.204, "mean_absolute_difference_as_percent_of_the_mean_size": 173.6, "mean_absolute_difference_in_changes_between_members_as_percent_of_their_mean_size": 253.7}, "RPBE against r²SCAN": {"on_each_member's_sign": {"agree": 3, "disagree": 0, "too_close_to_tell": 2}, "on_each_pair's_order": {"agree": 4, "disagree": 2, "too_close_to_tell": 4}, "mean_difference": -0.092, "mean_absolute_difference_as_percent_of_the_mean_size": 107.5, "mean_absolute_difference_in_changes_between_members_as_percent_of_their_mean_size": 187.4}}}, {"quantity": "activation energy of that mover's dilute flux in the easiest direction less the perfect crystal's, in eV (with the segregation energy counted)", "methods_and_checks": ["r²SCAN forms and saddles in the DFT code, from a learned potential's search, with the other methods as single points on those structures, scaled to their own lattices. They're at 0 K, with one defect in a small periodic cell. Each migration barrier counts from the lowest state in its own cell, so a boundary that binds the mover can have a higher one than the crystal and still carry more. A migration barrier leaves out the cost of forming the defect. No antisites were sought. Too few measurements could be compared to pass or fail our migration barriers in conducting compounds. The mean error of r²SCAN was 1.56 eV for 3 loosely measured activation energies of guests in films of TiN (205% of their size, with all of ours too high). Such measurements disagree widely, and a film may have open gaps between its grains."], "members": [{"member": "Σ3 (111)[1-10] symmetric tilt boundary", "r²SCAN": 0.12, "PBEsol": -0.58, "RPBE": -0.39}, {"member": "Σ5 (210)[001] symmetric tilt boundary", "r²SCAN": -1.03, "PBEsol": -1.76, "RPBE": -1.44}, {"member": "Σ5 (310)[001] symmetric tilt boundary", "r²SCAN": -1.06, "PBEsol": -1.41, "RPBE": -1.38}, {"member": "Σ13 (510)[001] symmetric tilt boundary", "r²SCAN": -1.3, "PBEsol": -1.71, "RPBE": -1.04}, {"member": "Σ3 (112)[1-10] symmetric tilt boundary", "r²SCAN": -1.92, "PBEsol": -2.35, "RPBE": -2.06}], "agreement": {"margin": 0.05, "PBEsol against r²SCAN": {"on_each_member's_sign": {"agree": 4, "disagree": 1}, "on_each_pair's_order": {"agree": 8, "disagree": 0, "too_close_to_tell": 2}, "mean_difference": -0.524, "mean_absolute_difference_as_percent_of_the_mean_size": 48.3, "mean_absolute_difference_in_changes_between_members_as_percent_of_their_mean_size": 24.1}, "RPBE against r²SCAN": {"on_each_member's_sign": {"agree": 4, "disagree": 1}, "on_each_pair's_order": {"agree": 7, "disagree": 2, "too_close_to_tell": 1}, "mean_difference": -0.224, "mean_absolute_difference_as_percent_of_the_mean_size": 30.2, "mean_absolute_difference_in_changes_between_members_as_percent_of_their_mean_size": 41.6}}}]}